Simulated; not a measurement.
{"film": "amorphous In–Ga–Zn oxide (In:Ga:Zn = 1:4:1)", "defect": "one H in an oxygen vacancy", "series": "Single H atoms in oxygen vacancies in amorphous In–Ga–Zn oxide (In:Ga:Zn = 1:4:1), from site to site", "method": "Plane-wave PAW DFT in our DFT code, at the one k-point (¼, ¼, ¼) and at the film's own fixed lattice. r²SCAN found the structures, with the middle of a smooth cutoff at 330 eV in the searches and then at 540 eV. HSE06, DD-PBE0 and HISS are single points at those structures, at 510 eV. DD-PBE0 has 1/ε∞ = 0.294 of exact exchange, by the film's calculated ε∞, and HISS is a double range-separated hybrid. An even number of electrons was relaxed without spin, and then tested for a lower magnetic state in r²SCAN, but in the hybrids only at saddles with a narrow gap. \"HSE06, relaxed\" is no single point, but has each structure converged again in HSE06. At each charge DFT relaxed starting structures about the site, and for a full shell that stayed there a learned potential proposed more. The lowest form at the site was taken, which needn't be the lowest in the cell. Where hops were searched, it then settled, step by step, into any lower minimum that it reaches with its electrons kept, either over less than 0.2 eV or, if that minimum is no hop away, by a way no higher than its lowest hop. Values are for the settled form unless they say otherwise. Only forms with the H on metal were searched, and a hydroxyl beside trapped electrons may lie lower. Further electrons count as the defect's if a metal within 4.2 Å of the H has a good share of them, so their trap may be a new bond beside it. Some starts at −1 moved metals or an O by 1 to 3 Å to make room for one, and how fast such a form arises is unknown. The learned potential followed up only the first round of those starts, and only where that gave a new or lower form. A hop moves an O or H by over 1.5 Å to another site, or changes what an H is bonded to. It keeps any trapped electrons at every minimum and saddle on its way, and in r²SCAN has a barrier back of at least 0.15 eV. Its barrier is r²SCAN's highest saddle over the start, with no zero-point energy or correction for images. Where it has several, those within 0.1 eV of that one were tested too, and some lower ones, as where its prefactor is large. Its rate adds the waiting time over any of them that lengthens the wait by a quarter or more in some method. An untested one may still be the slowest. A rate is along that one way, and counts no time in any minimum but the start. A hop's end may fall further. A single hop may be undone, so these aren't the activation energies of diffusion. Climbing-image nudged elastic bands (NEBs) ran towards the likeliest neighbouring minima. A saddle was sought at each hump, and any that converged was relaxed down both sides, until saddles, or NEBs with no hump, joined the two ends, or a few rounds had run. The lowest hops found are given, with each sort of end in turn. Rates are from harmonic transition-state theory with quantum modes and no thermal expansion, times Skodje and Truhlar's tunnelling factor for a parabolic barrier. A prefactor is one saddle's rate divided by exp(−barrier/kT), so it includes the zero-point energy, which the barrier leaves out. Every method's rate has r²SCAN's prefactor, in which any other mode within 15 cm⁻¹ of zero counts as 15. The modes are the whole cell's, at the lower cutoff. Structures and charges are r²SCAN's. In, Ga and Zn count as bonded to O within 2.65, 2.35 and 2.5 Å, and to H within 2.45, 2.2 and 2.25. A bond to O is broken or made if it passes that by 0.15 Å on both sides. Coordinates are in Å from the O, the vacant site, the H or the middle of two H.", "film's_making": "The film is modelled by 8 cubic, periodic and stoichiometric cells of 174 atoms, with no surface and no hydrogen of their own. A learned potential cooled each from a melt, at 10 K/ps from 1,900 to 700 K, at no pressure. r²SCAN relaxed the cells to zero pressure, though a cube keeps a shear stress of about 1 GPa, and aged them: it put a vacancy (neutral, and +2) or a proton at each O, or a hydride beside each metal atom, relaxed, undid that and relaxed again, and kept any form that was over 0.04 eV lower with no O–O or metal–metal bond. A wider search can still find lower ones. A sputtered or ALD film isn't made so, and its structure may differ.", "known_errors": "At 34 sites r²SCAN's search was repeated with twice the effort and another seed. Of their 50 lowest barriers, 37 stayed within 0.05 eV. The rest moved by a median of 24%, and three several-fold, mostly as the defect began in another form. At the full cutoff and with opposite finite differences, 12 hops' r²SCAN prefactors moved by 0.08 of a decade (root mean square; 20%), but the harmonic approximation itself wasn't tested. Converged again in cells eight times as large, in r²SCAN at the lower cutoff, 61 barriers moved by 0.10 eV (root mean square; 12% of their mean), and most where the defect rearranges the film widely. Nine more had saddles whose filled level lay over r²SCAN's conduction edge or within 0.3 eV of it, and at least four of those ionised. Even with their electrons kept at the defect, the nine fell by 25% on average (17% in HSE06 at those structures), and two by over 75%. At the same structures, 31 r²SCAN barriers differed in VASP by 0.05 eV (root mean square; 6%). Against the RPA at the same structures, 36 barriers of defects with H were on average 12% lower in r²SCAN, and 7 to 8% in HSE06 and DD-PBE0, while HISS's scattered by 12%. For 24 of bare vacancies, the root mean square difference was 5% in HSE06 and DD-PBE0, 10% in r²SCAN and 14% in HISS.", "lab_check": "We found no measured barrier or rate that is known to be this defect's, so these values are unchecked. Models of films' anneals and transistors' drift that were built on like calculations have missed their tests against measurements.", "cell": {"atoms": "In12 Ga48 Zn12 O102", "side_Å": 12.95, "film's_density_g/cm³": 5.53}, "site": "cell 3, site 129 (InGa3), an O that was chosen at random, apart from its cell's others", "charges": [{"charge": "+1", "start": {"vacant_O_site_in_the_perfect_film": {"its_metals_(and_how_many_O_each_has)": "Ga at 1.82 Å (4 O), Ga at 2.03 Å (6 O), Ga at 2.18 Å (5 O), In at 2.34 Å (6 O)", "Bader_charge_e": -1.32, "electron's_potential_energy_over_the_mean_at_O_eV": -0.21}, "hydrogen_is": "H on metal", "hydrogen": [{"nearest_O_Å": 2.578, "its_metals": "Ga at 1.55 Å (3 O), Ga at 2.16 Å (5 O)", "Bader_charge_e": -0.42}]}, "search": "36 relaxations at neighbouring places, 32 NEBs and 34 saddles", "hops": [{"hop": "from H on metal to a hydroxyl", "saddles_on_the_way": 2, "H_moves_Å": [2.21], "film's_change": {"furthest_move": "O by 0.66 Å", "move_over_0.5_Å": "1 O", "bonds_broken": "1 Ga–O", "bonds_made": "1 Ga–O"}, "saddle": {"its_unstable_mode_moves_most": "H", "hydrogen": [{"nearest_O_Å": 1.364, "next_O_Å": 2.47, "between_those_O_Å": 3.08, "nearest_O's_metals": "Ga at 2.02 Å (5 O), Ga at 2.03 Å (5 O), In at 2.08 Å (5 O)", "its_metals": "Ga at 1.75 Å (3 O), In at 2.42 Å (5 O)", "Bader_charge_e": 0.08}], "atoms_within_3.5_Å_of_the_moving_H_xyz": "H 0.00 0.00 0.00; O 0.84 -0.32 -1.03; Ga -0.42 0.64 1.57; In -0.13 1.16 -2.12; O 1.51 0.96 1.70; O -1.12 -2.19 -0.31; Ga 0.73 -2.30 -0.65; O 0.43 2.47 -0.54; Ga -2.38 -0.74 -0.75; O 2.41 -1.71 0.26; O -1.64 -0.29 -2.52; Ga 2.86 -0.49 -1.14; Ga 2.58 -0.55 1.74; Ga 2.17 2.43 0.17; O -1.14 -0.38 3.09; O -3.16 -0.90 0.96", "imaginary_wavenumber_cm⁻¹": 1195}, "end": {"hydrogen_is": "a hydroxyl", "hydrogen": [{"nearest_O_Å": 0.98, "next_O_Å": 1.89, "between_those_O_Å": 2.85, "nearest_O's_metals": "Ga at 2.03 Å (5 O), In at 2.12 Å (5 O), Ga at 2.21 Å (5 O)", "Bader_charge_e": 0.58}], "trapped_electrons": {"of_the_highest_filled_level": "Ga with 3 O has 35% (and gains 0.97 e), Ga with 5 O has 7% (and gains 0.17 e)", "closest_of_those_metals": "Ga–Ga at 2.99 Å, against 3.43 in the perfect film"}}, "end_over_the_start_eV": {"r²SCAN": 0.46, "HSE06": 0.34, "DD-PBE0": 0.36, "HISS": 0.49, "HSE06, relaxed": 0.33}, "barrier_eV": {"r²SCAN": 1.17, "HSE06": 1.17, "DD-PBE0": 1.21, "HISS": 1.33, "HSE06, relaxed": 1.17}, "barrier's_range_across_methods": {"eV": 0.16, "percent_of_their_mean": 13}, "zero-point_change_eV": -0.05, "rates": {"100 °C": {"prefactor_THz": 39.0, "log10_of_the_rate_per_second": {"r²SCAN": -2.3, "HSE06": -2.2, "DD-PBE0": -2.8, "HISS": -4.4, "HSE06, relaxed": -2.2}, "range_in_decades": 2.2, "H's_rate_over_D's": 3.5}, "250 °C": {"prefactor_THz": 15.0, "log10_of_the_rate_per_second": {"r²SCAN": 1.9, "HSE06": 1.9, "DD-PBE0": 1.5, "HISS": 0.3, "HSE06, relaxed": 1.9}, "range_in_decades": 1.6, "H's_rate_over_D's": 2.1}, "400 °C": {"prefactor_THz": 10.0, "log10_of_the_rate_per_second": {"r²SCAN": 4.2, "HSE06": 4.2, "DD-PBE0": 3.9, "HISS": 3.0, "HSE06, relaxed": 4.2}, "range_in_decades": 1.2, "H's_rate_over_D's": 1.8}}}, {"hop": "from H on metal to a hydroxyl", "saddles_on_the_way": 2, "H_moves_Å": [3.14], "film's_change": {"furthest_move": "Ga by 0.98 Å", "move_over_0.5_Å": "2 Ga", "bonds_broken": "1 In–O, 1 Ga–O and 1 Zn–O", "bonds_made": "1 Ga–O"}, "saddle": {"its_unstable_mode_moves_most": "H", "hydrogen": [{"nearest_O_Å": 1.321, "next_O_Å": 2.57, "between_those_O_Å": 3.56, "nearest_O's_metals": "Ga at 1.81 Å (4 O), Ga at 1.89 Å (4 O)", "its_metals": "Ga at 1.79 Å (3 O), Ga at 2.13 Å (4 O)", "Bader_charge_e": 0.15}], "atoms_within_3.5_Å_of_the_moving_H_xyz": "H 0.00 0.00 0.00; O -1.20 0.54 0.08; Ga 1.74 -0.36 0.22; Ga -0.91 0.99 -1.65; O 1.15 -1.62 1.64; O -0.85 -2.36 -0.62; O 2.12 1.01 1.55; O -0.84 -0.45 -2.74; Ga -0.08 -2.82 1.05; Ga 0.78 2.38 1.81; Ga -3.01 0.61 0.62; Ga -0.14 -2.22 -2.34; O 1.15 3.03 0.01; O 0.23 2.16 -2.50; Ga 1.81 2.46 -1.59", "imaginary_wavenumber_cm⁻¹": 1254}, "end": {"hydrogen_is": "a hydroxyl", "hydrogen": [{"nearest_O_Å": 0.967, "next_O_Å": 2.47, "between_those_O_Å": 3.29, "nearest_O's_metals": "Ga at 1.88 Å (4 O), Ga at 1.89 Å (4 O)", "Bader_charge_e": 0.61}], "trapped_electrons": {"of_the_highest_filled_level": "Ga with 3 O has 33% (and gains 0.94 e), Ga with 4 O has 10% (and gains 0.18 e)", "closest_of_those_metals": "Ga–Ga at 2.90 Å, against 3.44 in the perfect film"}}, "end_over_the_start_eV": {"r²SCAN": 0.4, "HSE06": 0.37, "DD-PBE0": 0.42, "HISS": 0.63, "HSE06, relaxed": 0.36}, "barrier_eV": {"r²SCAN": 1.4, "HSE06": 1.44, "DD-PBE0": 1.51, "HISS": 1.68, "HSE06, relaxed": 1.44}, "barrier's_range_across_methods": {"eV": 0.28, "percent_of_their_mean": 19}, "zero-point_change_eV": -0.1, "rates": {"100 °C": {"prefactor_THz": 1900.0, "log10_of_the_rate_per_second": {"r²SCAN": -3.7, "HSE06": -4.2, "DD-PBE0": -5.1, "HISS": -7.5, "HSE06, relaxed": -4.2}, "range_in_decades": 3.8, "H's_rate_over_D's": 4.3}, "250 °C": {"prefactor_THz": 520.0, "log10_of_the_rate_per_second": {"r²SCAN": 1.2, "HSE06": 0.8, "DD-PBE0": 0.2, "HISS": -1.5, "HSE06, relaxed": 0.8}, "range_in_decades": 2.7, "H's_rate_over_D's": 2.4}, "400 °C": {"prefactor_THz": 320.0, "log10_of_the_rate_per_second": {"r²SCAN": 4.0, "HSE06": 3.7, "DD-PBE0": 3.2, "HISS": 1.9, "HSE06, relaxed": 3.7}, "range_in_decades": 2.1, "H's_rate_over_D's": 1.9}}}, {"hop": "from H on metal to a hydroxyl", "saddles_on_the_way": 3, "at_the_highest": "a rearrangement on the way", "H_moves_Å": [1.65], "film's_change": {"furthest_move": "In by 0.27 Å"}, "saddle": {"its_unstable_mode_moves_most": "Ga", "hydrogen": [{"nearest_O_Å": 1.027, "next_O_Å": 2.34, "between_those_O_Å": 2.78, "nearest_O's_metals": "Ga at 1.99 Å (4 O), Ga at 2.00 Å (5 O), In at 2.31 Å (5 O)", "Bader_charge_e": 0.46}], "moving_O's_metals": "Ga at 1.95 Å (5 O), Zn at 1.99 Å (5 O), In at 2.51 Å (6 O)", "atoms_within_3.5_Å_of_the_moving_O_xyz": "O 0.00 0.00 0.00; Ga 0.94 1.13 -1.28; Zn -1.78 0.69 0.55; Ga -1.10 -1.89 -1.08; In 1.98 -0.79 1.31; O 2.63 0.31 -0.50; O -2.55 -0.68 -1.10; O -0.52 -0.97 -2.66; O -0.56 1.71 -2.37; O 1.64 1.11 2.28; Ga -0.10 1.45 2.68; Zn -1.18 -1.76 2.23; O -1.37 -2.72 0.58; O -1.39 0.12 2.77; O -0.94 2.61 1.50; Ga -1.95 0.37 -2.62; O 1.53 2.86 -0.68; O 0.75 -2.07 2.60; O 0.36 -3.13 -1.31", "imaginary_wavenumber_cm⁻¹": 105}, "end": {"hydrogen_is": "a hydroxyl", "hydrogen": [{"nearest_O_Å": 1.021, "next_O_Å": 2.35, "between_those_O_Å": 2.78, "nearest_O's_metals": "Ga at 1.99 Å (4 O), Ga at 2.00 Å (5 O), In at 2.31 Å (5 O)", "Bader_charge_e": 0.46}], "trapped_electrons": {"of_the_highest_filled_level": "Ga with 3 O has 30% (and gains 0.99 e)"}}, "end_over_the_start_eV": {"r²SCAN": 1.25, "HSE06": 1.26, "DD-PBE0": 1.33, "HISS": 1.55, "HSE06, relaxed": 1.26}, "barrier_eV": {"r²SCAN": 1.42, "HSE06": 1.45, "DD-PBE0": 1.53, "HISS": 1.78, "HSE06, relaxed": 1.44}, "barrier's_range_across_methods": {"eV": 0.36, "percent_of_their_mean": 24}, "zero-point_change_eV": 0.01, "rates": {"100 °C": {"prefactor_THz": 12.0, "log10_of_the_rate_per_second": {"r²SCAN": -6.1, "HSE06": -6.5, "DD-PBE0": -7.5, "HISS": -10.9, "HSE06, relaxed": -6.4}, "range_in_decades": 4.9, "H's_rate_over_D's": 0.6}, "250 °C": {"prefactor_THz": 17.0, "log10_of_the_rate_per_second": {"r²SCAN": -0.4, "HSE06": -0.7, "DD-PBE0": -1.5, "HISS": -3.9, "HSE06, relaxed": -0.7}, "range_in_decades": 3.5, "H's_rate_over_D's": 0.7}, "400 °C": {"prefactor_THz": 20.0, "log10_of_the_rate_per_second": {"r²SCAN": 2.7, "HSE06": 2.5, "DD-PBE0": 1.9, "HISS": 0.0, "HSE06, relaxed": 2.5}, "range_in_decades": 2.7, "H's_rate_over_D's": 0.8}}}]}], "note_on_the_runs": "A run of rough relaxations has up to four, with the time of all and the steps of the longest.", "run_times": ["rough r²SCAN relaxations of a search, in our DFT code, 9 runs (174 atoms): 465 to 1,887 s each on 4 vCPUs (AMD EPYC, Intel Xeon).", "rough r²SCAN bands, with their saddles and descents, in our DFT code, 15 runs (174 atoms): 322 to 2,604 s each on 8 vCPUs (AMD EPYC, Intel Xeon).", "rough r²SCAN bands, with their saddles and descents, in our DFT code, 17 runs (174 atoms): 420 to 11,201 s each on 4 vCPUs (AMD EPYC, Intel Xeon).", "r²SCAN saddle search and single point, in our DFT code, 3 runs (174 atoms): 455 to 1,350 s each on 8 vCPUs (Intel Xeon).", "single points in HSE06, DD-PBE0, HISS, with the search for lower states, in our DFT code, 5 runs (174 atoms): 44 to 61 s each on one H100.", "HSE06 saddle search and single point, in our DFT code, 2 runs (174 atoms): 36 to 40 s each on one H100.", "r²SCAN relaxation and single point, in our DFT code, 3 runs (174 atoms): 263 to 784 s each on 8 vCPUs (AMD EPYC, Intel Xeon).", "HSE06 relaxation and single point, in our DFT code, 3 runs (174 atoms): 24 to 29 s each on one H100.", "the whole cell's rough r²SCAN force constants, by finite differences, in our DFT code, 5 runs (174 atoms): 188 to 286 s each on one H100.", "single points in HSE06, DD-PBE0, HISS, with the search for lower states, in our DFT code (174 atoms): 1,046 s on 16 vCPUs (Intel Xeon).", "HSE06 saddle search and single point, in our DFT code (174 atoms): 940 s on 16 vCPUs (Intel Xeon).", "single points in r²SCAN, HSE06, DD-PBE0, HISS, with the search for lower states, in our DFT code, 2 runs (174 atoms): 49 to 50 s each on one H100."]}